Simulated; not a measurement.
{"material": "P6₃/mmc TaS₂(0001) on I-42d CdSiAs₂(110)", "family": "metals on semiconductors and insulators", "design": {"substrate": "CdSiAs2", "film": "TaS2", "fit": 1}, "method": "One abrupt interface between two stoichiometric slabs in vacuum, at 0 K, with the film strained to the substrate. Indices are on the axes of each space group's standard setting. Each crystal was relaxed beforehand in r²SCAN+rVV10 in VASP. The learned potential PET-MAD ranked its faces and endings, and with D3 chose the arrangement, and but for magnetic metals and some other magnets set the film's thinning and inner displacements and each slab's far face, which DFT holds as they are. r²SCAN+rVV10 in our DFT code (PAW, 480 eV, dipole correction) relaxed up to 6 Å on each side of the interface, and the same atoms of each slab alone, for up to three pairs of endings. The values are those of the pair with the highest work of separation less the cost of its two cuts, which is the potential's less what the bare slabs gain in DFT. Band edges are those of the unstrained bulk crystals in HSE06, plus any spin–orbit shift from r²SCAN in VASP, lined up by the atoms' potentials in each slab's middle, and followed to the interface along any field there.", "check_against_measurements": {"summary": "The barriers were compared with published measurements on 249 pairs, whatever face was measured and with a pair's two barriers related by its measured gap, and were 0.45 eV off for electrons and 0.53 for holes (root mean square), with the largest misses on wide gaps. Their differences between two substrates under one metal beat predicting none, though for electrons only narrowly without the gaps of over 5 eV, but those between two metals on one substrate didn't: they were 0.44 eV off against 0.38, though 70% of those measured at 0.2 eV or more had the right sign. The works were compared with those of 62 pairs, mostly from liquid drops on ceramics or glass and then raised by 28% (the median by which the solid metals' calculated surface energies exceed their liquids' measured surface tensions), and were 0.76 J/m² too high on average, most of all on nitrides, SiC and diamond, and their differences were worse than predicting none (1.04 against 0.54 J/m²). The dipole is unchecked. Where two metals' barriers were calculated to differ by 0.65 eV or more, the measured difference was typically a third of that, so a ranking of metals is the calculation's, and may not hold in real contacts. The 25 electron barriers that were calculated at 0.6 eV or less, with 1.5 eV or more for holes, were 0.5 eV too low on average. About a fifth of the library was added after this comparison: most of its magnets, ordered alloys and semimetals, every crystal of over 24 atoms, and those with Pr, Nd or a noble gas. Eleven electron barriers with those metals, seven of them Cr's, were then 0.77 eV off, or 0.43 without Cr on BN, which was 2.2 eV too low. Three more were stopped unfinished.", "properties": {"electron barrier": {"bar": "missed, with an error in a change of substrate of 0.63 eV, against a bar of 0.40 and 1.31 for predicting no change", "least_change_taken_as_resolved": "0.65 eV"}, "hole barrier": {"bar": "missed, with an error in a change of substrate of 0.80 eV, against a bar of 0.40 and 1.71 for predicting no change", "least_change_taken_as_resolved": "0.8 eV"}}, "failed": {"a barrier's change between two metals on one substrate": "an error of 0.44 eV, against a bar of 0.40 and 0.38 for predicting no change", "work of separation": "an error in a change of 1.04 J/m², against a bar of 0.45 and 0.54 for predicting no change"}}, "known_limit": "Against measurements of liquid metals on crystals with a gap, this method's works of separation did worse than predicting no change. They are those of ideal, clean faces, and can be many times the measured ones, above all on diamond, SiC and nitrides. Our DFT code often warns that a k-mesh, which is shifted off Γ, lacks the crystal's symmetry. For 107 bulk crystals with that warning, the HSE06 gaps were within 0.1 eV of VASP's. Its effect on the slabs is untested.", "warnings": ["Nothing tests how far the two crystals would react in time, or whether this interface could be grown. Other faces, endings or oxygen contents can give very different values."], "substrate": {"formula": "CdSiAs2", "space_group": "I-42d", "lattice_lengths_A": [5.9, 5.9, 10.918], "face": "(110)", "cells_in_the_ending": 1, "outer_planes_before_relaxing": "CdSiAs, As at 0.3 Å, CdSiAs at 2.2 Å, As at 2.4 Å", "on_the_relaxed_bare_face": "each element's outermost atom lies at a depth of 0.0 Å for As, 0.9 Å for Cd and 1.0 Å for Si", "hse06_gap_eV": 1.45, "r2scan_rvv10_gap_without_spin_orbit_coupling_eV": 1.13, "spin_orbit_coupling_included": true, "bare_ionisation_energy_eV": 5.31, "bare_electron_affinity_eV": 3.86}, "film": {"formula": "TaS2", "space_group": "P6_3/mmc", "lattice_lengths_A": [3.322, 3.322, 12.152], "face": "(0001)", "cells_in_the_ending": 1, "outer_planes_before_relaxing": "S, Ta at 1.6 Å", "on_the_relaxed_bare_face": "each element's outermost atom lies at a depth of 0.0 Å for S and 1.5 Å for Ta", "note": "The lattice lengths are the unstrained crystal's, and the bare levels the strained film's.", "bare_work_function_eV": 6.13}, "fit": "14 cells of TaS₂(0001) on 3 of CdSiAs₂(110), with [11-20] along [1-11], in 136.6 Å² and 216 atoms; the film is strained by +3.5% and −1.3% in the plane and −1.0% along its normal", "values": {"electron_barrier_eV": 1.05, "hole_barrier_eV": 0.4, "work_of_separation_J_per_m2": 0.28, "shortest_distance_across_A": 2.35, "interface_dipole_eV": 1.22}, "standard_errors": {}, "definitions": {"electron_barrier_eV": "The substrate's conduction edge less the Fermi level.", "hole_barrier_eV": "The Fermi level less the substrate's valence edge.", "work_of_separation_J_per_m2": "The energy to part the interface into two relaxed slabs, with the film still strained.", "shortest_distance_across_A": "The shortest distance between an atom of the substrate and one of the film.", "interface_dipole_eV": "How far joining raises the film's levels against the substrate's, from where a common vacuum level puts them."}, "search": ["the learned potential PET-MAD, with D3's dispersion, relaxed 32 placings, and has a work of separation of 0.39 J/m² for this one", "CdSiAs₂ ends, before relaxing and in one cell of its face, in CdSiAs, As at 0.3 Å, CdSiAs at 2.2 Å, As at 2.4 Å", "TaS₂ ends, before relaxing and in one cell of its face, in S, Ta at 1.6 Å"], "other_endings": [], "bonding": "shortest distance across 2.35 Å (S–As, the film's atom first); contacts within 1.17 times their covalent radii and 0.7 Å of both atoms' shortest: S–As 0.7 per nm² at 2.35 Å, S–Si 0.7 per nm² at 2.51 Å, S–Cd 1.5 per nm² at 2.79–2.83 Å", "structure": {"cell_A": [[6.871, 0.0, 0.0], [1.458, 19.888, 0.0], [0.0, 0.0, 48.0]], "symbols": "As Cd Si As As Cd Si As As Cd Si As As Cd Si As As Cd Si As As Cd Si As As Cd Si As As Cd Si As As Cd Si As As Cd Si As As Cd Si As As Cd Si As As Cd Si As As Cd Si As As Cd Si As As Cd Si As As Cd Si As As Cd Si As As Cd Si As As Cd Si As As Cd Si As As Cd Si As As Cd Si As As Cd Si As As Cd Si As As Cd Si As As Cd Si As As Cd Si As As Cd Si As As Cd Si As As Cd Si As As Cd Si As As Cd Si As S Ta S S Ta S S Ta S S Ta S S Ta S S Ta S S Ta S S Ta S S Ta S S Ta S S Ta S S Ta S S Ta S S Ta S S Ta S S Ta S S Ta S S Ta S S Ta S S Ta S S Ta S S Ta S S Ta S S Ta S S Ta S S Ta S S Ta S S Ta S", "substrate_atoms": 132, "positions_from_the_learned_potential_A": [[2.68, 6.02, 7.42], [2.22, 3.59, 8.31], [6.37, 0.14, 8.37], [6.68, 2.44, 7.91], [6.08, 5.72, 9.8], [1.73, 6.61, 9.89], [5.93, 3.35, 9.96], [3.7, 2.6, 10.22], [0.25, 2.64, 11.91], [0.02, 0.02, 12.09], [2.5, 3.31, 12.1], [2.62, 5.67, 12.23], [3.52, 2.35, 14.0], [5.97, 3.31, 14.17], [3.44, -0.0, 14.17], [6.25, 5.93, 14.34], [2.82, 5.93, 16.09], [2.53, 3.31, 16.25], [0.0, -0.0, 16.25], [6.95, 2.35, 16.42], [6.05, 5.67, 18.17], [3.44, -0.0, 18.34], [5.97, 3.31, 18.34], [3.72, 2.62, 18.51], [0.28, 2.62, 20.26], [0.0, -0.0, 20.43], [2.53, 3.31, 20.43], [2.61, 5.67, 20.59], [3.52, 2.35, 22.34], [5.97, 3.31, 22.51], [3.44, -0.0, 22.51], [6.25, 5.93, 22.68], [2.82, 5.94, 24.44], [2.61, 3.29, 24.63], [0.01, 0.05, 24.59], [7.0, 2.4, 24.72], [6.08, 5.68, 26.53], [1.67, 6.67, 26.7], [6.04, 3.3, 26.68], [3.83, 2.44, 26.84], [0.3, 2.78, 28.69], [0.04, 0.07, 28.96], [2.39, 3.66, 28.17], [2.58, 5.72, 28.98], [7.74, 12.64, 7.42], [7.28, 10.22, 8.31], [4.56, 6.77, 8.37], [4.88, 9.07, 7.91], [4.27, 12.35, 9.8], [6.8, 13.24, 9.89], [4.13, 9.98, 9.96], [1.9, 9.23, 10.22], [5.32, 9.27, 11.91], [5.08, 6.65, 12.09], [7.57, 9.94, 12.1], [7.69, 12.3, 12.23], [1.71, 8.98, 14.0], [4.16, 9.94, 14.17], [1.63, 6.63, 14.17], [4.45, 12.56, 14.34], [1.01, 12.56, 16.09], [7.6, 9.94, 16.25], [5.07, 6.63, 16.25], [5.15, 8.98, 16.42], [4.24, 12.3, 18.17], [1.63, 6.63, 18.34], [4.16, 9.94, 18.34], [1.92, 9.25, 18.51], [5.35, 9.25, 20.26], [5.07, 6.63, 20.43], [7.6, 9.94, 20.43], [7.68, 12.3, 20.59], [1.71, 8.98, 22.34], [4.16, 9.94, 22.51], [1.63, 6.63, 22.51], [4.45, 12.56, 22.68], [1.05, 12.49, 24.35], [0.79, 9.84, 24.75], [5.08, 6.65, 24.62], [5.14, 9.02, 24.78], [4.18, 12.37, 26.54], [6.67, 13.18, 26.51], [4.16, 10.0, 26.75], [1.92, 9.28, 27.14], [5.29, 9.42, 28.72], [4.98, 6.77, 28.73], [7.43, 10.4, 28.82], [7.39, 12.66, 28.92], [5.94, 19.27, 7.42], [5.48, 16.85, 8.31], [2.76, 13.4, 8.37], [3.07, 15.7, 7.91], [2.47, 18.98, 9.8], [4.99, 19.87, 9.89], [2.32, 16.61, 9.96], [6.96, 15.85, 10.22], [3.51, 15.9, 11.91], [3.28, 13.28, 12.09], [5.77, 16.57, 12.1], [5.88, 18.93, 12.23], [6.78, 15.61, 14.0], [2.36, 16.57, 14.17], [6.7, 13.26, 14.17], [2.64, 19.19, 14.34], [6.08, 19.19, 16.09], [5.8, 16.57, 16.25], [3.26, 13.26, 16.25], [3.34, 15.61, 16.42], [2.44, 18.93, 18.17], [6.7, 13.26, 18.34], [2.36, 16.57, 18.34], [6.98, 15.88, 18.51], [3.55, 15.88, 20.26], [3.26, 13.26, 20.43], [5.8, 16.57, 20.43], [5.87, 18.93, 20.59], [6.78, 15.61, 22.34], [2.36, 16.57, 22.51], [6.7, 13.26, 22.51], [2.64, 19.19, 22.68], [6.1, 19.19, 24.4], [5.79, 16.57, 24.57], [3.25, 13.29, 24.59], [3.33, 15.64, 24.73], [2.36, 18.99, 26.55], [4.88, 19.71, 26.71], [2.32, 16.63, 26.64], [6.97, 15.83, 26.81], [3.4, 16.21, 28.69], [2.95, 13.57, 28.61], [5.54, 17.04, 28.17], [5.9, 19.02, 29.21], [4.15, 12.27, 40.58], [4.11, 14.18, 39.03], [4.14, 12.27, 37.5], [5.9, 13.02, 34.51], [4.18, 14.01, 33.03], [5.87, 13.12, 31.44], [2.47, 9.43, 40.58], [2.43, 11.34, 39.03], [2.46, 9.42, 37.5], [4.2, 10.26, 34.46], [2.49, 11.17, 32.88], [4.18, 10.22, 31.39], [0.78, 6.59, 40.58], [0.75, 8.5, 39.03], [0.78, 6.58, 37.5], [2.5, 7.45, 34.52], [0.78, 8.29, 32.9], [2.52, 7.34, 31.46], [7.58, 12.27, 40.58], [7.55, 14.18, 39.03], [7.58, 12.27, 37.5], [2.44, 13.03, 34.49], [7.58, 14.02, 32.98], [2.49, 13.13, 31.45], [5.9, 9.43, 40.58], [5.87, 11.34, 39.03], [5.9, 9.42, 37.5], [0.75, 10.24, 34.35], [5.88, 11.17, 32.87], [0.77, 10.18, 31.26], [4.22, 6.59, 40.58], [4.19, 8.5, 39.03], [4.22, 6.58, 37.5], [5.95, 7.44, 34.49], [4.21, 8.33, 32.95], [5.92, 7.3, 31.41], [2.54, 3.75, 40.58], [2.51, 5.65, 39.03], [2.53, 3.74, 37.5], [4.27, 4.57, 34.63], [2.54, 5.48, 33.09], [4.27, 4.52, 31.56], [0.86, 0.91, 40.58], [0.83, 2.81, 39.03], [0.85, 0.9, 37.5], [2.57, 1.72, 34.64], [0.86, 2.64, 33.11], [2.58, 1.72, 31.53], [5.98, 3.75, 40.58], [5.94, 5.65, 39.03], [5.97, 3.74, 37.5], [0.83, 4.57, 34.63], [5.98, 5.46, 33.06], [0.84, 4.52, 31.57], [4.29, 0.91, 40.58], [4.26, 2.81, 39.03], [4.29, 0.9, 37.5], [6.02, 1.73, 34.65], [4.28, 2.64, 33.11], [6.0, 1.7, 31.57], [4.07, 17.95, 40.58], [4.04, 19.86, 39.03], [4.07, 17.95, 37.5], [5.78, 18.75, 34.6], [4.02, 19.73, 33.09], [5.78, 18.78, 31.66], [2.39, 15.11, 40.58], [2.36, 17.02, 39.03], [2.39, 15.11, 37.5], [4.11, 15.9, 34.6], [2.38, 16.84, 33.03], [4.15, 15.95, 31.54], [7.51, 17.95, 40.58], [7.47, 19.86, 39.03], [7.5, 17.95, 37.5], [2.36, 18.73, 34.6], [7.53, 19.71, 33.12], [2.34, 18.81, 31.49], [5.83, 15.11, 40.58], [5.79, 17.02, 39.03], [5.82, 15.11, 37.5], [7.58, 15.87, 34.58], [5.85, 16.8, 33.08], [7.55, 15.95, 31.46]], "relaxed_positions_A": [[2.68, 6.02, 7.42], [2.22, 3.59, 8.31], [6.37, 0.14, 8.37], [6.68, 2.44, 7.91], [6.08, 5.72, 9.8], [1.73, 6.61, 9.89], [5.93, 3.35, 9.96], [3.7, 2.6, 10.22], [0.25, 2.64, 11.91], [0.02, 0.02, 12.09], [2.5, 3.31, 12.1], [2.62, 5.67, 12.23], [3.52, 2.35, 14.0], [5.97, 3.31, 14.17], [3.44, 0.0, 14.17], [6.25, 5.93, 14.34], [2.82, 5.93, 16.09], [2.53, 3.31, 16.25], [0.0, 0.0, 16.25], [6.95, 2.35, 16.42], [6.05, 5.67, 18.17], [3.44, 0.0, 18.34], [5.97, 3.31, 18.34], [3.72, 2.62, 18.51], [0.28, 2.62, 20.26], [0.0, 0.0, 20.43], [2.53, 3.31, 20.43], [2.61, 5.67, 20.59], [3.52, 2.35, 22.34], [5.97, 3.31, 22.51], [3.44, 0.0, 22.51], [6.25, 5.93, 22.68], [2.83, 5.94, 24.42], [2.62, 3.29, 24.63], [0.03, 0.05, 24.6], [7.01, 2.39, 24.71], [6.05, 5.69, 26.52], [1.66, 6.6, 26.69], [6.05, 3.31, 26.64], [3.85, 2.45, 26.84], [0.32, 2.88, 28.64], [0.32, 0.24, 28.99], [2.4, 3.77, 28.06], [2.56, 5.77, 29.02], [7.74, 12.64, 7.42], [7.28, 10.22, 8.31], [4.56, 6.77, 8.37], [4.88, 9.07, 7.91], [4.27, 12.35, 9.8], [6.8, 13.24, 9.89], [4.13, 9.98, 9.96], [1.9, 9.23, 10.22], [5.32, 9.27, 11.91], [5.08, 6.65, 12.09], [7.57, 9.94, 12.1], [7.69, 12.3, 12.23], [1.71, 8.98, 14.0], [4.16, 9.94, 14.17], [1.63, 6.63, 14.17], [4.45, 12.56, 14.34], [1.01, 12.56, 16.09], [7.6, 9.94, 16.25], [5.07, 6.63, 16.25], [5.15, 8.98, 16.42], [4.24, 12.3, 18.17], [1.63, 6.63, 18.34], [4.16, 9.94, 18.34], [1.92, 9.25, 18.51], [5.35, 9.25, 20.26], [5.07, 6.63, 20.43], [7.6, 9.94, 20.43], [7.68, 12.3, 20.59], [1.71, 8.98, 22.34], [4.16, 9.94, 22.51], [1.63, 6.63, 22.51], [4.45, 12.56, 22.68], [1.03, 12.47, 24.35], [0.79, 9.82, 24.75], [5.07, 6.66, 24.6], [5.13, 9.02, 24.79], [4.1, 12.36, 26.58], [6.57, 13.18, 26.44], [4.15, 9.99, 26.74], [1.93, 9.23, 27.12], [5.31, 9.39, 28.67], [4.96, 6.76, 28.72], [7.45, 10.36, 28.8], [7.34, 12.62, 28.83], [5.94, 19.27, 7.42], [5.48, 16.85, 8.31], [2.76, 13.4, 8.37], [3.07, 15.7, 7.91], [2.47, 18.98, 9.8], [4.99, 19.87, 9.89], [2.32, 16.61, 9.96], [6.96, 15.85, 10.22], [3.51, 15.9, 11.91], [3.28, 13.28, 12.09], [5.77, 16.57, 12.1], [5.88, 18.93, 12.23], [6.78, 15.61, 14.0], [2.36, 16.57, 14.17], [6.7, 13.26, 14.17], [2.64, 19.19, 14.34], [6.08, 19.19, 16.09], [5.8, 16.57, 16.25], [3.26, 13.26, 16.25], [3.34, 15.61, 16.42], [2.44, 18.93, 18.17], [6.7, 13.26, 18.34], [2.36, 16.57, 18.34], [6.98, 15.88, 18.51], [3.55, 15.88, 20.26], [3.26, 13.26, 20.43], [5.8, 16.57, 20.43], [5.87, 18.93, 20.59], [6.78, 15.61, 22.34], [2.36, 16.57, 22.51], [6.7, 13.26, 22.51], [2.64, 19.19, 22.68], [6.08, 19.22, 24.47], [5.71, 16.6, 24.51], [3.23, 13.26, 24.59], [3.29, 15.61, 24.74], [2.37, 18.97, 26.57], [4.89, 19.73, 26.85], [2.31, 16.61, 26.62], [6.92, 15.85, 26.77], [3.29, 16.18, 28.71], [2.92, 13.54, 28.69], [5.53, 16.77, 28.34], [6.25, 18.79, 29.19], [4.21, 12.22, 40.58], [4.17, 14.13, 39.03], [4.2, 12.21, 37.5], [5.99, 13.03, 34.51], [4.29, 13.99, 33.01], [5.97, 13.1, 31.41], [2.53, 9.38, 40.58], [2.49, 11.29, 39.03], [2.52, 9.37, 37.5], [4.26, 10.26, 34.5], [2.62, 11.16, 32.88], [4.25, 10.19, 31.37], [0.84, 6.54, 40.58], [0.81, 8.44, 39.03], [0.84, 6.53, 37.5], [2.57, 7.43, 34.54], [0.87, 8.28, 32.93], [2.6, 7.35, 31.48], [7.64, 12.22, 40.58], [7.61, 14.13, 39.03], [7.64, 12.21, 37.5], [2.52, 13.06, 34.46], [7.63, 14.05, 32.97], [2.56, 13.14, 31.43], [5.96, 9.38, 40.58], [5.93, 11.29, 39.03], [5.96, 9.37, 37.5], [0.83, 10.27, 34.34], [5.9, 11.18, 32.88], [0.83, 10.2, 31.29], [4.28, 6.54, 40.58], [4.25, 8.44, 39.03], [4.27, 6.53, 37.5], [6.03, 7.45, 34.51], [4.28, 8.36, 32.98], [5.99, 7.33, 31.43], [2.6, 3.7, 40.58], [2.57, 5.6, 39.03], [2.59, 3.69, 37.5], [4.34, 4.57, 34.6], [2.6, 5.47, 33.08], [4.35, 4.56, 31.55], [0.92, 0.85, 40.58], [0.89, 2.76, 39.03], [0.91, 0.85, 37.5], [2.64, 1.72, 34.6], [0.94, 2.62, 33.05], [2.64, 1.77, 31.44], [6.03, 3.7, 40.58], [6.0, 5.6, 39.03], [6.03, 3.69, 37.5], [0.89, 4.54, 34.62], [6.07, 5.47, 33.08], [0.88, 4.54, 31.55], [4.35, 0.85, 40.58], [4.32, 2.76, 39.03], [4.35, 0.85, 37.5], [6.07, 1.72, 34.57], [4.32, 2.63, 33.06], [6.05, 1.74, 31.5], [4.13, 17.9, 40.58], [4.1, 19.81, 39.03], [4.13, 17.9, 37.5], [5.84, 18.76, 34.41], [4.05, 19.79, 33.0], [5.84, 18.78, 31.51], [2.45, 15.06, 40.58], [2.42, 16.97, 39.03], [2.45, 15.06, 37.5], [4.19, 15.92, 34.53], [2.44, 16.84, 32.97], [4.24, 15.93, 31.51], [7.57, 17.9, 40.58], [7.53, 19.81, 39.03], [7.56, 17.9, 37.5], [2.44, 18.73, 34.51], [7.64, 19.74, 33.01], [2.44, 18.8, 31.39], [5.89, 15.06, 40.58], [5.85, 16.97, 39.03], [5.88, 15.06, 37.5], [7.67, 15.9, 34.55], [5.97, 16.77, 33.01], [7.64, 15.92, 31.38]], "largest_force_eV_per_A": 0.056}, "run_times": ["structure search with the learned potential PET-MAD and D3 (216 atoms): 385 s on 16 vCPUs (AMD EPYC).", "r²SCAN+rVV10 potentials and edges of a bulk crystal in our DFT code (8 atoms): 9 s on 16 vCPUs (Intel Xeon).", "HSE06 band edges of a bulk crystal in our DFT code (8 atoms): 12 s on 16 vCPUs (AMD EPYC).", "r²SCAN+rVV10 relaxation of a slab in our DFT code, 3 runs (84 to 216 atoms): 60 to 1,774 s each on 16 vCPUs (Intel Xeon).", "r²SCAN+rVV10 single point of a slab in our DFT code (216 atoms): 316 s on 60 vCPUs (AMD EPYC).", "r²SCAN+rVV10 single point of a slab in our DFT code, 2 runs (84 to 132 atoms): 77 to 339 s each on 16 vCPUs (Intel Xeon)."]}